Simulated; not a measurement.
{"material": "C2/c Ta₂O₅(111) on I4₁/a CaMoO₄(112)", "family": "junctions of semiconductors and insulators", "design": {"substrate": "CaMoO4", "film": "Ta2O5", "fit": 1}, "method": "One abrupt interface between two stoichiometric slabs in vacuum, at 0 K, with the film strained to the substrate. Indices are on the axes of each space group's standard setting. Each crystal was relaxed beforehand in r²SCAN+rVV10 in VASP. The learned potential PET-MAD ranked its faces and endings, and with D3 chose the arrangement, and but for magnetic metals and some other magnets set the film's thinning and inner displacements and each slab's far face, which DFT holds as they are. r²SCAN+rVV10 in our DFT code (PAW, 480 eV, dipole correction) relaxed up to 6 Å on each side of the interface, and the same atoms of each slab alone, for up to three pairs of endings. The values are those of the pair with the highest work of separation less the cost of its two cuts, which is the potential's less what the bare slabs gain in DFT. Band edges are those of the unstrained bulk crystals in HSE06, plus any spin–orbit shift from r²SCAN in VASP, lined up by the atoms' potentials in each slab's middle, and followed to the interface along any field there.", "check_against_measurements": {"summary": "The valence offsets were compared with published measurements on 103 pairs, whatever face was measured, and the conduction offsets on 40, many of them derived from measured gaps. They were 0.91 and 0.93 eV off (root mean square). Half of the valence offsets were within 0.38 eV, but 19 missed by over 1 eV, and the worst by 3.9 eV. Sorted afterwards, those with a face that is said to be made neutral by a partly filled plane, or with a warning of a field, did no better than predicting no change, and those with a gap of over 6 eV were about 1.2 eV off. The work and the dipole are unchecked. About a fifth of the library was added after this comparison: most of its magnets, ordered alloys and semimetals, every crystal of over 24 atoms, and those with Pr, Nd or a noble gas.", "properties": {"valence offset": {"bar": "missed, with a mean error in a change of 0.92 eV, against a bar of 0.35 and 1.76 for predicting no change", "least_change_taken_as_resolved": "0.95 eV"}, "conduction offset": {"bar": "missed, with a mean error in a change of 0.70 eV, against a bar of 0.35 and 1.42 for predicting no change", "least_change_taken_as_resolved": "0.95 eV"}}}, "known_limit": "Our DFT code often warns that a k-mesh, which is shifted off Γ, lacks the crystal's symmetry. For 107 bulk crystals with that warning, the HSE06 gaps were within 0.1 eV of VASP's. Its effect on the slabs is untested.", "warnings": ["This is the B form of Ta₂O₅, which is made under pressure, and not the form of usual films.", "Nothing tests how far the two crystals would react in time, or whether this interface could be grown. Other faces, endings or oxygen contents can give very different values."], "substrate": {"formula": "CaMoO4", "space_group": "I4_1/a", "lattice_lengths_A": [5.209, 5.209, 11.305], "face": "(112)", "cells_in_the_ending": 1, "outer_planes_before_relaxing": "O, O₂ at 1.0 Å, Ca₂Mo₂O at 1.7 Å, O at 2.0 Å", "on_the_relaxed_bare_face": "each element's outermost atom lies at a depth of 0.0 Å for O, 1.7 Å for Mo and 1.8 Å for Ca", "hse06_gap_eV": 4.82, "r2scan_rvv10_gap_without_spin_orbit_coupling_eV": 3.75, "spin_orbit_coupling_included": true, "bare_ionisation_energy_eV": 8.45, "bare_electron_affinity_eV": 3.63}, "film": {"formula": "Ta2O5", "space_group": "C2/c", "lattice_lengths_A": [12.798, 4.838, 5.511], "face": "(111)", "cells_in_the_ending": 1, "outer_planes_before_relaxing": "O₂, Ta₂O₂ at 0.8 Å, O₂ at 1.3 Å, Ta₂O₂ at 1.9 Å", "on_the_relaxed_bare_face": "each element's outermost atom lies at a depth of 0.0 Å for O and 0.9 Å for Ta", "note": "The lattice lengths are the unstrained crystal's, and the bare levels the strained film's.", "hse06_gap_eV": 4.69, "r2scan_rvv10_gap_without_spin_orbit_coupling_eV": 3.68, "spin_orbit_coupling_included": true, "bare_ionisation_energy_eV": 8.39, "bare_electron_affinity_eV": 3.7}, "fit": "1 cell of Ta₂O₅(111) on 1 of CaMoO₄(112), with [1-10] along [11-1], in 49.7 Å² and 156 atoms; the film is strained by +2.8% and −3.4% in the plane and +0.1% along its normal", "values": {"valence_offset_eV": 0.94, "conduction_offset_eV": 0.81, "work_of_separation_J_per_m2": 1.24, "shortest_distance_across_A": 2.11, "interface_dipole_eV": 0.88, "alignment": "staggered (type II), with the lower conduction edge in CaMoO₄ and the higher valence edge in Ta₂O₅"}, "standard_errors": {}, "definitions": {"valence_offset_eV": "The film's valence edge less the substrate's.", "conduction_offset_eV": "The film's conduction edge less the substrate's.", "work_of_separation_J_per_m2": "The energy to part the interface into two relaxed slabs, with the film still strained.", "shortest_distance_across_A": "The shortest distance between an atom of the substrate and one of the film.", "interface_dipole_eV": "How far joining raises the film's levels against the substrate's, from where a common vacuum level puts them."}, "search": ["the learned potential PET-MAD, with D3's dispersion, relaxed 32 placings, and has a work of separation of 1.21 J/m² for this one", "CaMoO₄ ends, before relaxing and in one cell of its face, in O, O₂ at 1.0 Å, Ca₂Mo₂O at 1.7 Å, O at 2.0 Å", "Ta₂O₅ ends, before relaxing and in one cell of its face, in O₂, Ta₂O₂ at 0.8 Å, O₂ at 1.3 Å, Ta₂O₂ at 1.9 Å"], "other_endings": [], "bonding": "shortest distance across 2.11 Å (Ta–O, the film's atom first); contacts within 1.17 times their covalent radii and 0.7 Å of both atoms' shortest: Ta–O 6.0 per nm² at 2.11–2.43 Å, O–Ca 6.0 per nm² at 2.38–2.47 Å", "structure": {"cell_A": [[6.747, 0.0, 0.0], [0.0, 7.367, 0.0], [0.0, 0.0, 51.84]], "symbols": "O O O O Ca Ca Mo Mo O O O O O O O O Ca Ca Mo Mo O O O O O O O O Ca Ca Mo Mo O O O O O O O O Ca Ca Mo Mo O O O O O O O O Ca Ca Mo Mo O O O O O O O O Ca Ca Mo Mo O O O O O O O Ta O Ta O O Ta O Ta O O O O O O Ta O Ta O O Ta O Ta O O O O O O Ta O Ta O O Ta O Ta O O O O O O Ta O Ta O O Ta O Ta O O O O O O Ta O Ta O O Ta O Ta O O O O O O Ta O Ta O O Ta O Ta O O O", "substrate_atoms": 72, "positions_from_the_learned_potential_A": [[0.28, 5.67, 6.7], [3.98, 5.95, 7.58], [1.81, 0.42, 7.79], [4.41, 1.51, 7.99], [6.72, 1.69, 8.56], [3.58, 3.76, 8.52], [0.09, 5.46, 8.37], [3.43, 0.05, 8.37], [5.88, 3.93, 8.55], [1.69, 5.05, 9.07], [6.15, 6.93, 9.17], [2.09, 2.25, 9.75], [3.43, 7.1, 10.14], [6.05, 2.2, 10.72], [3.88, 4.05, 10.81], [6.46, 5.12, 11.25], [2.08, 5.55, 11.46], [5.43, 7.33, 11.48], [2.09, 1.85, 11.48], [5.47, 3.67, 11.52], [1.09, 0.39, 11.71], [3.68, 1.53, 12.19], [1.45, 3.29, 12.3], [4.1, 5.85, 12.85], [5.43, 3.36, 13.26], [1.35, 5.91, 13.79], [5.85, 0.33, 13.9], [1.7, 1.46, 14.34], [4.09, 1.84, 14.59], [0.71, 3.68, 14.59], [4.09, 5.53, 14.59], [0.71, -0.0, 14.59], [3.1, 4.07, 14.85], [5.69, 5.2, 15.29], [3.45, 6.98, 15.4], [6.11, 2.17, 15.93], [0.7, 7.04, 16.34], [3.36, 2.23, 16.88], [1.12, 4.01, 16.99], [3.71, 5.14, 17.43], [6.1, 5.53, 17.68], [2.72, -0.0, 17.68], [6.1, 1.84, 17.68], [2.72, 3.68, 17.68], [5.11, 0.38, 17.93], [0.96, 1.51, 18.37], [5.47, 3.3, 18.48], [1.38, 5.85, 19.02], [2.71, 3.36, 19.43], [5.36, 5.93, 19.98], [3.14, 0.35, 20.1], [5.68, 1.47, 20.56], [1.33, 1.85, 20.71], [4.7, 3.71, 20.74], [1.35, 5.55, 20.77], [4.72, 7.36, 20.81], [0.35, 4.08, 21.0], [2.96, 5.23, 21.44], [0.73, 7.03, 21.54], [3.32, 2.21, 22.14], [4.71, 7.03, 22.57], [0.67, 2.22, 22.94], [5.11, 4.08, 23.1], [0.98, 5.18, 23.37], [3.44, 5.59, 23.99], [0.01, 0.05, 23.87], [3.4, 1.94, 23.87], [0.03, 3.72, 23.64], [2.37, 0.53, 24.36], [5.03, 1.61, 24.34], [2.88, 3.43, 24.77], [0.3, 3.42, 25.36], [4.58, 6.8, 45.14], [0.02, 0.79, 44.67], [6.5, 4.88, 44.4], [4.62, 5.19, 44.2], [2.65, 5.05, 44.22], [4.8, 1.23, 44.22], [4.54, 3.01, 44.68], [1.28, 2.81, 43.46], [1.18, 4.63, 43.16], [2.98, 0.79, 43.56], [1.12, 0.94, 43.16], [5.71, 1.45, 42.61], [4.77, 5.84, 42.5], [0.63, 6.51, 42.33], [6.43, 4.02, 41.62], [2.3, 4.6, 41.49], [1.12, 1.64, 41.14], [5.88, 2.35, 40.79], [3.97, 2.37, 40.77], [5.96, 5.98, 40.82], [5.7, 0.34, 40.34], [2.85, 7.07, 40.24], [2.61, 1.46, 39.79], [4.57, 5.1, 39.83], [2.66, 5.12, 39.77], [0.67, 5.75, 39.5], [6.25, 2.85, 39.08], [2.1, 3.39, 38.95], [1.2, 0.94, 38.32], [3.79, 1.47, 38.18], [2.63, 5.94, 37.77], [0.66, 6.58, 37.51], [5.5, 6.59, 37.49], [0.68, 2.88, 37.49], [0.45, 4.63, 37.04], [4.35, 3.95, 36.93], [4.13, 5.7, 36.48], [6.05, 1.99, 36.47], [4.14, 2.0, 36.45], [2.18, 2.64, 36.19], [1.01, 7.1, 35.78], [3.61, 0.27, 35.64], [2.7, 5.19, 35.02], [5.29, 5.72, 34.88], [4.13, 2.83, 34.47], [2.17, 3.46, 34.21], [0.26, 3.48, 34.19], [2.18, 7.13, 34.18], [1.96, 1.52, 33.74], [5.86, 0.83, 33.62], [5.63, 2.59, 33.18], [0.81, 6.24, 33.17], [5.65, 6.25, 33.15], [3.68, 6.89, 32.89], [2.52, 3.99, 32.48], [5.11, 4.52, 32.34], [4.21, 2.07, 31.71], [0.05, 2.61, 31.58], [5.64, 7.08, 31.16], [3.68, 0.36, 30.85], [1.77, 0.39, 30.87], [3.7, 4.0, 30.85], [3.49, 5.78, 30.43], [0.62, 5.09, 30.37], [0.39, 6.84, 29.91], [2.3, 3.13, 29.87], [0.37, 3.16, 29.88], [5.2, 3.76, 29.6], [4.12, 0.9, 29.15], [6.7, 1.42, 29.01], [5.79, 6.33, 28.37], [1.69, 6.81, 28.38], [0.46, 4.07, 27.88], [5.24, 4.66, 27.4], [3.35, 4.54, 27.64], [5.32, 0.91, 27.52], [5.12, 2.69, 27.08], [2.15, 2.02, 26.92], [1.89, 3.84, 26.66], [3.9, 0.1, 26.58], [1.95, 0.05, 26.7], [0.06, 0.46, 26.27], [5.22, 5.29, 25.72], [1.87, 5.7, 25.8]], "relaxed_positions_A": [[0.28, 5.67, 6.7], [3.98, 5.95, 7.58], [1.81, 0.42, 7.79], [4.41, 1.51, 7.99], [6.72, 1.69, 8.56], [3.58, 3.76, 8.52], [0.09, 5.46, 8.37], [3.43, 0.05, 8.37], [5.88, 3.93, 8.55], [1.69, 5.05, 9.07], [6.15, 6.93, 9.17], [2.09, 2.25, 9.75], [3.43, 7.1, 10.14], [6.05, 2.2, 10.72], [3.88, 4.05, 10.81], [6.46, 5.12, 11.25], [2.08, 5.55, 11.46], [5.43, 7.33, 11.48], [2.09, 1.85, 11.48], [5.47, 3.67, 11.52], [1.09, 0.39, 11.71], [3.68, 1.53, 12.19], [1.45, 3.29, 12.3], [4.1, 5.85, 12.85], [5.43, 3.36, 13.26], [1.35, 5.91, 13.79], [5.85, 0.33, 13.9], [1.7, 1.46, 14.34], [4.09, 1.84, 14.59], [0.71, 3.68, 14.59], [4.09, 5.53, 14.59], [0.71, 0.0, 14.59], [3.1, 4.07, 14.85], [5.69, 5.2, 15.29], [3.45, 6.98, 15.4], [6.11, 2.17, 15.93], [0.7, 7.04, 16.34], [3.36, 2.23, 16.88], [1.12, 4.01, 16.99], [3.71, 5.14, 17.43], [6.1, 5.53, 17.68], [2.72, 0.0, 17.68], [6.1, 1.84, 17.68], [2.72, 3.68, 17.68], [5.11, 0.38, 17.93], [0.96, 1.51, 18.37], [5.47, 3.3, 18.48], [1.38, 5.85, 19.02], [2.71, 3.36, 19.43], [5.36, 5.93, 19.97], [3.14, 0.35, 20.09], [5.69, 1.46, 20.54], [1.34, 1.84, 20.72], [4.71, 3.71, 20.75], [1.35, 5.54, 20.77], [4.72, 7.36, 20.8], [0.35, 4.07, 20.99], [2.96, 5.23, 21.42], [0.72, 7.03, 21.53], [3.33, 2.2, 22.12], [4.71, 7.03, 22.55], [0.68, 2.21, 22.93], [5.13, 4.08, 23.1], [1.01, 5.18, 23.35], [3.46, 5.6, 24.02], [0.02, 0.05, 23.88], [3.4, 1.95, 23.86], [0.04, 3.72, 23.63], [2.37, 0.54, 24.35], [5.03, 1.61, 24.33], [2.89, 3.44, 24.76], [0.31, 3.42, 25.34], [4.59, 6.81, 45.13], [0.03, 0.79, 44.67], [6.5, 4.88, 44.39], [4.62, 5.2, 44.2], [2.66, 5.06, 44.21], [4.81, 1.24, 44.21], [4.55, 3.01, 44.67], [1.29, 2.81, 43.45], [1.19, 4.63, 43.15], [2.98, 0.8, 43.55], [1.13, 0.95, 43.16], [5.72, 1.45, 42.61], [4.77, 5.85, 42.5], [0.64, 6.51, 42.33], [6.44, 4.03, 41.61], [2.3, 4.61, 41.48], [1.13, 1.65, 41.13], [5.89, 2.35, 40.79], [3.98, 2.37, 40.76], [5.97, 5.98, 40.82], [5.7, 0.35, 40.33], [2.86, 7.07, 40.23], [2.61, 1.46, 39.78], [4.57, 5.11, 39.83], [2.66, 5.13, 39.77], [0.68, 5.76, 39.49], [6.26, 2.86, 39.08], [2.11, 3.4, 38.94], [1.21, 0.94, 38.31], [3.8, 1.48, 38.18], [2.64, 5.95, 37.76], [0.67, 6.58, 37.5], [5.5, 6.6, 37.49], [0.69, 2.88, 37.48], [0.46, 4.64, 37.03], [4.36, 3.95, 36.92], [4.14, 5.71, 36.47], [6.06, 1.99, 36.47], [4.15, 2.01, 36.45], [2.18, 2.64, 36.19], [1.02, 7.11, 35.77], [3.61, 0.28, 35.64], [2.71, 5.19, 35.01], [5.3, 5.73, 34.88], [4.14, 2.83, 34.46], [2.17, 3.47, 34.2], [0.26, 3.48, 34.18], [2.19, 7.13, 34.18], [1.97, 1.52, 33.73], [5.87, 0.84, 33.62], [5.64, 2.59, 33.17], [0.82, 6.24, 33.17], [5.66, 6.26, 33.15], [3.69, 6.89, 32.89], [2.53, 4.0, 32.47], [5.12, 4.53, 32.34], [4.22, 2.08, 31.71], [0.06, 2.61, 31.57], [5.65, 7.08, 31.16], [3.68, 0.36, 30.86], [1.77, 0.4, 30.87], [3.7, 4.01, 30.85], [3.48, 5.78, 30.44], [0.64, 5.1, 30.35], [0.39, 6.85, 29.91], [2.31, 3.12, 29.86], [0.38, 3.16, 29.87], [5.21, 3.76, 29.6], [4.12, 0.88, 29.15], [6.7, 1.42, 29.01], [5.8, 6.33, 28.37], [1.69, 6.83, 28.37], [0.46, 4.07, 27.87], [5.23, 4.66, 27.42], [3.34, 4.54, 27.66], [5.32, 0.9, 27.52], [5.12, 2.68, 27.07], [2.15, 2.03, 26.88], [1.9, 3.86, 26.66], [3.91, 0.1, 26.56], [1.95, 0.06, 26.69], [0.06, 0.45, 26.26], [5.21, 5.27, 25.73], [1.88, 5.7, 25.79]], "largest_force_eV_per_A": 0.072}, "run_times": ["structure search with the learned potential PET-MAD and D3 (156 atoms): 493 s on 16 vCPUs (AMD EPYC).", "r²SCAN+rVV10 potentials and edges of a bulk crystal in our DFT code, 2 runs (12 to 14 atoms): 6 to 9 s each on 16 vCPUs (AMD EPYC, Intel Xeon).", "HSE06 band edges of a bulk crystal in our DFT code, 2 runs (12 to 14 atoms): 10 s each on 16 vCPUs (AMD EPYC).", "r²SCAN+rVV10 relaxation of a slab in our DFT code, 3 runs (72 to 156 atoms): 68 to 704 s each on 16 vCPUs (AMD EPYC, Intel Xeon).", "r²SCAN+rVV10 single point of a slab in our DFT code, 3 runs (72 to 156 atoms): 45 to 154 s each on 16 vCPUs (AMD EPYC)."]}